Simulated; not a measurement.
{"reaction": "Ir(EtCp)(chd) + Al(CH3)3 → Ir(CH3)(chd) + Al(EtCp)(CH3)2", "what": "Exchange of ligands in the gas: EtCp on Ir changes places with CH3 on the Al of Al(CH3)3.", "abbreviations": {"EtCp": "ethylcyclopentadienyl, C7H9", "chd": "1,3-cyclohexadiene, C6H8"}, "about": "One reaction of two uncharged molecules in the gas. The first is a precursor for atomic layer or chemical vapour deposition, a fragment of one or the product of its earlier exchanges, and the other a co-reactant, etchant, by-product or radical that it may meet. Such reactions run where doses overlap, and are only analogues of those on a surface. The reaction was listed by rule, so the same pair may react faster in another way, and its molecules may never have been made. Each is taken as a monomer, though some, such as BH3 and many of Al's, dimerise. Formulas show which atoms are joined, and no multiple bonds.", "method": {"program": "PySCF 2.15.1, in Gaussian basis sets with density fitting. Elements beyond Kr have scalar-relativistic core potentials, and lighter ones no relativity.", "search": "The learned potential OrbMol-v2 searched each molecule's shapes, conformers and spins. It sought the path from random guesses with the bonds half made, and by drawing the free molecules together, and followed each saddle down on both sides. Isomers of one complex are taken to interconvert freely.", "structures": "The lowest few forms of each molecule and the lowest path's saddles were relaxed in ωB97X-D3(BJ), in def2-TZVP with def2-SVP on C and H. So were that path's intermediates, and the reactants' complex and the deepest one where the potential binds them by over 34 kJ/mol, in one whole spin. That functional also gave the harmonic vibrations (by finite differences), the dipoles, the Mayer bond orders and the Hirshfeld charges, whose free atoms are spherical, spin-restricted Hartree–Fock ones.", "energies": "Single points on those structures in def2-TZVPD, with no counterpoise correction. ωB97M-V is the main method, and each molecule has the spin that is lowest in it. Open shells are unrestricted, and so is a singlet saddle, pair's complex or molecule with a partly filled d shell, where ωB97X-D3(BJ) finds that lower. Those states were tested for stability only in that functional, from which the others start. The d⁰ molecules of Cr, Ru and Os were tested too, unless a doubt says otherwise, but are taken as open shells only where all four functionals prefer that by 8 kJ/mol or more, since exact exchange favours it. Other singlet molecules are restricted and untested. r²SCAN has no exact exchange, and usually puts barriers too low. Spin–orbit coupling is left out, but for the levels of free O, OH and halogen atoms, which are from separate first-order PBE0 runs in our DFT code.", "thermal_terms": "Ideal gases at 1 bar, of rigid rotors with unscaled harmonic vibrations, each in one conformer. The entropy of modes under about 100 cm⁻¹ is damped by Grimme's formula. All the methods share these terms.", "rates": "Transition-state theory from the free reactants over each saddle, with Eckart's tunnelling. That is in series with their meeting, as hard spheres 5 Å across, and with the products' parting, by detailed balance with such a meeting (or for a single product, with its falling apart at kT/h). They're forward rates, in the limit of high pressure, with any complex in a steady state. An error of 10 kJ/mol changes one eightfold at 300 °C. The shared entropies' error can be tenfold too, and isn't in the spread."}, "known_errors": ["Against measurements on small molecules, ωB97M-V missed three of our five marks. Its reaction enthalpies are off by 7 kJ/mol on average (8%) in 27 cases with no transition metal, which passed, and by 20 (24%) in 14 with one, which missed. Its 16 rates of abstraction are off threefold on average, which passed. Its 12 other rates are off twentyfold, and their changes between like cases by 106%, which missed. The worst are its only two of transition metals: Ti(NMe2)4 with NH3 is ten million times too slow, for no known reason, and Fe(CO)4 with H2, which changes spin, 20,000 times too fast. Its 20 activation energies are off by 7 kJ/mol (42%), which missed. In that order CCSD(T), which lacks that Ti case, is off by 6%, 16%, elevenfold, eightfold and 21%. Four more cases have no calculated rate. Nearly all the rates are of silanes and germanes, and none is of Mo, W, Ru, Rh or Ir, nor of an exchange between centres, a silylation, an addition to an oxo or a transfer of O.", "In 47 random cases with a rate, most of them small, a separate search from other random starts gave one over ten times higher in 1 (2%), by 300,000 times, and over ten times lower in 2.", "DFT refines only the potential's lowest saddle for a stage, unless that fails. "], "molecules": {"Ir(EtCp)(chd)": {"spin": "singlet", "reacting_bonds": ["Ir–C 2.19 Å, order 0.48; summed over that group's 5 donor atoms, 2.12"], "charges_e": ["Ir +0.15"], "dipole_D": 1.07, "symmetry_number": 1}, "Al(CH3)3": {"spin": "singlet", "reacting_bonds": ["Al–C 1.96 Å, order 1.05"], "dipole_D": 0.01, "symmetry_number": 6}, "Ir(CH3)(chd)": {"spin": "singlet", "reacting_bonds": ["Ir–C 2.05 Å, order 0.97"], "charges_e": ["Ir +0.17"], "dipole_D": 1.82, "symmetry_number": 1}, "Al(EtCp)(CH3)2": {"spin": "singlet", "reacting_bonds": ["Al–C 2.25 Å, order 0.43; summed over that group's 5 donor atoms, 1.87"], "charges_e": ["Al +0.48"], "dipole_D": 1.22, "symmetry_number": 1}}, "reaction_enthalpy_at_298_K_kJ_mol": {"ωB97M-V": 187.2, "PW6B95-D3(BJ)": 172.3, "PBE0-D3(BJ)": 176.6, "r²SCAN-D4": 162.7, "range": "24.5 kJ/mol, 14% of their mean size", "signs": "agree"}, "of_which_zero_point_kJ_mol": -1.2, "reaction_entropy_at_298_K_J_mol_K": 21.5, "ωB97M-V_reaction_free_energy_at_1_bar_kJ_mol": {"100 °C": 178.8, "200 °C": 176.0, "300 °C": 173.2, "400 °C": 170.3}, "paths": [{"whole_spin": "singlet", "tries": 108, "path": "The lowest found. A lower one may exist.", "stages": [{"imaginary_mode_cm-1": "140i", "enthalpy_over_the_free_reactants_at_298_K_kJ_mol": {"ωB97M-V": 90.3, "PW6B95-D3(BJ)": 75.7, "PBE0-D3(BJ)": 84.4, "r²SCAN-D4": 74.8, "range": "15.5 kJ/mol, 19% of their mean size", "signs": "agree"}, "of_which_zero_point_kJ_mol": 6.7, "entropy_at_298_K_J_mol_K": -208.6, "parting": ["Ir–C 2.18 Å, order 0.44; summed over that group's 5 donor atoms, 1.36", "Al–C 2.00 Å, order 0.94"], "forming": ["Ir–C 2.77 Å, order 0.16", "Al–C 2.40 Å, order 0.26; summed over that group's 5 donor atoms, 0.35"], "other_bonds_between_the_two": ["Ir–Al 2.91 Å, order 0.14"], "charge_on_the_first_reactants_atoms_e": 0.25, "structure_Å": "Ir 0.00 0.00 0.00; C 3.55 -0.59 1.29; H 4.62 -0.48 1.56; H 3.37 -1.66 1.08; H 3.38 -0.03 0.37; C 2.66 -0.09 2.42; H 2.86 0.98 2.61; H 2.92 -0.61 3.36; C 1.17 -0.26 2.20; C 0.18 0.52 2.92; H 0.42 1.28 3.66; C -1.08 -0.04 2.68; H -2.03 0.35 3.04; C -0.92 -1.17 1.82; H -1.70 -1.87 1.55; C 0.50 -1.37 1.62; H 0.96 -2.26 1.21; C 1.25 0.38 -1.63; H 2.15 1.00 -1.55; C -0.03 0.94 -1.91; H -0.17 2.02 -2.00; C -1.11 0.00 -1.80; H -2.12 0.44 -1.80; C -1.01 -1.37 -2.45; H -1.22 -1.28 -3.53; H -1.80 -2.01 -2.03; C 0.38 -1.97 -2.20; H 0.29 -2.95 -1.69; H 0.92 -2.16 -3.14; C 1.20 -1.04 -1.32; H 2.13 -1.47 -0.94; Al 0.06 2.47 1.53; C -1.66 2.14 0.57; H -2.08 1.18 0.23; H -2.36 2.47 1.35; H -1.74 2.85 -0.28; C -0.33 3.67 3.06; H -0.60 4.67 2.68; H 0.54 3.81 3.72; H -1.18 3.32 3.68; C 1.74 2.97 0.61; H 1.54 3.21 -0.45; H 2.19 3.87 1.07; H 2.52 2.19 0.62"}, {"saddle_between": "an intermediate with both the old and the new bonds and the products' complex, by descents on the potential, whose saddle is like this one", "imaginary_mode_cm-1": "87i", "enthalpy_over_the_free_reactants_at_298_K_kJ_mol": {"ωB97M-V": 84.0, "PW6B95-D3(BJ)": 72.1, "PBE0-D3(BJ)": 76.4, "r²SCAN-D4": 69.2, "range": "14.8 kJ/mol, 20% of their mean size", "signs": "agree"}, "of_which_zero_point_kJ_mol": 11.5, "entropy_at_298_K_J_mol_K": -214.9, "parting": ["Ir–C 3.05 Å, order 0.05; summed over that group's 5 donor atoms, 0.08", "Al–C 2.28 Å, order 0.65"], "forming": ["Ir–C 2.20 Å, order 0.48", "Al–C 2.28 Å, order 0.44; summed over that group's 5 donor atoms, 1.92"], "other_bonds_between_the_two": ["Ir–Al 2.47 Å, order 0.31", "Ir–C 2.20 Å, order 0.50"], "charge_on_the_first_reactants_atoms_e": 0.03, "structure_Å": "Ir 0.00 0.00 0.00; C -0.40 -5.65 3.05; H -0.09 -6.70 3.19; H -1.16 -5.43 3.81; H -0.87 -5.57 2.06; C 0.80 -4.71 3.17; H 1.58 -5.00 2.45; H 1.26 -4.83 4.17; C 0.47 -3.25 2.99; C 1.41 -2.19 2.94; H 2.49 -2.30 3.02; C 0.69 -0.96 2.81; H 1.14 0.03 2.76; C -0.68 -1.27 2.73; H -1.49 -0.55 2.59; C -0.82 -2.68 2.81; H -1.76 -3.23 2.77; C -1.43 1.54 -0.25; H -2.43 1.48 0.18; C -0.30 2.03 0.49; H -0.40 2.31 1.54; C 0.97 1.93 -0.15; H 1.84 2.15 0.47; C 1.13 2.23 -1.64; H 1.24 3.32 -1.79; H 2.06 1.77 -1.99; C -0.07 1.69 -2.44; H 0.27 0.98 -3.21; H -0.60 2.49 -2.97; C -1.05 0.97 -1.52; H -1.82 0.39 -2.04; Al 0.39 -2.27 0.90; C 1.99 -0.94 -0.04; H 2.36 -1.94 0.27; H 2.65 -0.25 0.50; H 2.22 -0.90 -1.11; C -1.36 -1.69 -0.38; H -1.22 -2.01 -1.43; H -2.34 -1.19 -0.30; H -1.53 -2.64 0.17; C 0.80 -3.92 -0.08; H 1.77 -4.36 0.19; H 0.84 -3.69 -1.16; H 0.04 -4.71 0.05"}], "lowest_complexes_found": [{"what": "the reactants' complex", "enthalpy_over_the_free_reactants_at_298_K_kJ_mol": {"ωB97M-V": -29.7, "PW6B95-D3(BJ)": -34.2, "PBE0-D3(BJ)": -26.6, "r²SCAN-D4": -23.4, "range": "10.8 kJ/mol, 38% of their mean size", "signs": "agree"}, "entropy_at_298_K_J_mol_K": -196.1, "parting": ["Ir–C 2.20 Å, order 0.46; summed over that group's 5 donor atoms, 2.11", "Al–C 1.98 Å, order 1.07"], "forming": ["Ir–C 3.82 Å, order 0.00", "Al–C 2.99 Å, order 0.06; summed over that group's 5 donor atoms, 0.12"], "other_bonds_between_the_two": ["Ir–Al 3.02 Å, order 0.14"], "charge_on_the_first_reactants_atoms_e": 0.29}, {"what": "the products' complex", "enthalpy_over_the_free_reactants_at_298_K_kJ_mol": {"ωB97M-V": 35.0, "PW6B95-D3(BJ)": 25.6, "PBE0-D3(BJ)": 19.5, "r²SCAN-D4": 3.4, "range": "31.6 kJ/mol, 151% of their mean size", "signs": "agree"}, "entropy_at_298_K_J_mol_K": -194.5, "parting": ["Ir–C 2.29 Å, order 0.42; summed over that group's 5 donor atoms, 0.89", "Al–C 2.79 Å, order 0.11"], "forming": ["Ir–C 2.08 Å, order 0.97", "Al–C 2.18 Å, order 0.47; summed over that group's 5 donor atoms, 0.70"], "other_bonds_between_the_two": ["Ir–Al 2.47 Å, order 0.51"], "charge_on_the_first_reactants_atoms_e": 0.19}]}], "rates": {"°C": [100, 200, 300, 400], "log10_rate_constant_cm3_per_molecule_and_s": {"ωB97M-V": [-34.7, -29.0, -25.6, -23.9], "PW6B95-D3(BJ)": [-32.6, -27.4, -24.3, -22.8], "PBE0-D3(BJ)": [-33.2, -27.9, -24.8, -23.3], "r²SCAN-D4": [-31.3, -26.4, -23.9, -22.7], "range": [3.4, 2.6, 1.7, 1.2]}, "ωB97M-V_log10_chance_per_collision": [-25.1, -19.5, -16.1, -14.4], "ωB97M-V_limited_at_300_°C_by": "the products' parting, so this is only a ceiling, and the need to line up can make the real rate far lower", "ωB97M-V_tunnelling_factor_at_the_highest_saddle": [1.0, 1.0, 1.0, 1.0]}, "run_times": ["search over shapes, conformers and spins, with the learned potential OrbMol-v2, 2 runs (25 to 31 atoms): 121 to 228 s each on 16 vCPUs (AMD EPYC).", "ωB97X-D3(BJ) relaxations and vibrations, and single points in four functionals, in PySCF (31 atoms): 3,992 s on 16 vCPUs (AMD EPYC).", "search over shapes, conformers and spins, with the learned potential OrbMol-v2, 2 runs (13 to 19 atoms): 26 to 64 s each on 4 vCPUs (AMD EPYC).", "ωB97X-D3(BJ) relaxations and vibrations, and single points in four functionals, in PySCF (13 atoms): 320 s on 4 vCPUs (AMD EPYC).", "ωB97X-D3(BJ) relaxations and vibrations, and single points in four functionals, in PySCF, 2 runs (19 to 25 atoms): 939 to 1,921 s each on 8 vCPUs (AMD EPYC).", "search for a reaction's path, with the learned potential OrbMol-v2 (44 atoms): 3,981 s on 16 vCPUs (AMD EPYC).", "ωB97X-D3(BJ) saddle search and vibrations, and single points in four functionals, in PySCF, 2 runs (44 atoms): 7,144 to 7,172 s each on 32 vCPUs (AMD EPYC).", "ωB97X-D3(BJ) relaxation of a complex, its vibrations, and single points in four functionals, in PySCF, 2 runs (44 atoms): 10,001 to 10,895 s each on 32 vCPUs (Intel Xeon)."]}